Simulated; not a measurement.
{"formula": "Lu2ZnO4", "space_group": "Fd-3m", "property": "band gap", "method": {"name": "HSE06, without phonons or spin–orbit coupling, but for the values that name the coupling", "program": "dft", "known_error": "In our tests on crystals other than halides to which it gave 4 to 6 eV, HSE06 missed 14 measured band gaps by 0.4 eV on average, nearly always too narrow, and 28 edges of absorption by as much, either way."}, "notes": ["The change that spin–orbit coupling makes to the gap is from HSE06 made self-consistent with it."], "structure": {"origin_choice": 2, "cell": {"a": 9.089}, "sites": [["Lu", "16c", 0, 0, 0], ["Zn", "8b", 0.375, 0.375, 0.375], ["O", "32e", 0.2439, 0.2439, 0.2439]], "relaxed_in": "r²SCAN", "starting_structure": "a guess, made by putting other elements into a structure that a learned potential had relaxed, and scaling its cell"}, "values": {"band_gap_eV": 4.18, "gap_type": "direct", "valence_top_at": "Γ", "conduction_bottom_at": "Γ", "least_direct_gap_eV": 4.18, "band_gap_with_spin_orbit_eV": 4.15, "least_direct_gap_with_spin_orbit_eV": 4.15}, "ground_state": {"method": "r²SCAN", "program": "dft", "energy_above_hull_meV_per_atom": 140, "band_gap_eV": 2.84, "magnetic_order": "none"}, "run_times": {"this_property": ["HSE06 single point (14 atoms, 4×4×4 k-mesh): 15 s on 16 vCPUs (AMD EPYC).", "r²SCAN+SOC single point with band energies (14 atoms, 3×3×3 k-mesh, with a search for the band edges over many further k-points): 7 s on 16 vCPUs (AMD EPYC).", "HSE06+SOC single point (14 atoms, 4×4×4 k-mesh): 2.0 min on 16 vCPUs (AMD EPYC).", "Together these used 38 vCPU-minutes."]}}